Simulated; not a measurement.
{"formula": "Sc10RuAl3", "space_group": "P6_3/mmc", "property": "orbital make-up of the electronic states", "method": {"name": "r²SCAN, with Löwdin's projections of the states", "program": "our DFT code", "known_error": "In our tests on 61 crystals, our DFT code and VASP agreed within 0.05 eV on a centre and 1 point on a share nine times in ten, but another choice of orbitals often changes a share by 10 to 60% of itself, and typically moves a centre by 0.1 eV, or by 0.3 for an early metal's d and 0.7 for a metal's p."}, "notes": ["Our DFT code projects the states on free atoms' orbitals, made orthogonal by Löwdin's method, and our own script averages over energy, so counts and shares are approximate.", "A shell's centre is the mean energy of the middle 80% of its filled states, over all its element's atoms, and its marks are the means around their 10% and 90% points. Its count includes its share of the bonds, so a formally empty shell has one too.", "Energies are from the Fermi level, and states are counted down to −12 eV, or −17 for Sc 3d and Al 3p. A shell may have gaps between its marks, so its centre is a mean and needn't be a level. Weight in a distant band can pull a mark far out, and the centre too.", "Densities of states are of both spins, and are converged to about 5%, except beside narrow peaks and in dips. Those at the Fermi level are averaged over about 0.1 eV, so beside a steep edge they take in its tail.", "The rest of the states lies in shells that aren't named, such as most elements' outer s, or in no orbital, as between the atoms. Most metals' empty p shells aren't projected on, so their neighbours' counts and shares take in part of that weight.", "The d shell of Sc is wide enough to take in part of the neighbours' states, so its weight in the filled states and at the Fermi level can be too high."], "structure": {"cell": {"a": 8.895, "c": 8.924}, "sites": [["Sc", "2a", 0, 0, 0], ["Sc", "6h", 0.5398, 0.0796, 0.25], ["Sc", "12k", 0.2076, 0.4152, 0.0576], ["Ru", "2c", "1/3", "2/3", 0.25], ["Al", "6h", 0.8868, 0.7736, 0.25]], "relaxed_in": "r²SCAN", "starting_structure": "a guess, made by putting other elements into another crystal's structure, and relaxing or resizing it with learned potentials"}, "values": {"filled_shells": {"Sc 3d": {"electrons_per_atom": 1.8, "centre_eV": -1.23, "lower_mark_eV": -3.1, "upper_mark_eV": -0.2}, "Ru 4d": {"electrons_per_atom": 7.6, "centre_eV": -2.5, "lower_mark_eV": -2.9, "upper_mark_eV": -1.6}, "Al 3p": {"electrons_per_atom": 2.7, "centre_eV": -2.13, "lower_mark_eV": -4.6, "upper_mark_eV": -0.6}}, "states_at_the_fermi_level_per_eV_per_atom": 0.73, "mean_states_per_eV_per_atom_in_ranges_from_the_fermi_level": {"−1.5 to 0 eV": 0.86, "−0.3 to 0 eV": 0.94, "0 to 0.3 eV": 0.88, "0 to 1.5 eV": 1.2}, "shares_at_the_fermi_level_percent": {"Sc 3d": 76, "Al 3p": 9, "Ru 4d": 1, "the rest": 14}, "states_at_the_fermi_level_per_eV_per_atom_of_its_element": {"Sc 3d": 0.78, "Ru 4d": 0.11, "Al 3p": 0.3}}, "ground_state": {"method": "r²SCAN", "program": "our DFT code", "energy_above_hull_meV_per_atom": 6, "magnetic_order": "none"}, "notes_on_the_results": {"notes": ["Within 1.5 eV of the Fermi level the density of states, per eV and atom and averaged over about 0.1 eV, is highest (2.07) at +1.25 eV. Within 1.5 eV of the Fermi level it is lowest (0.52) at −1.40 eV."]}, "run_times": {"this_property": ["Our DFT code, r²SCAN single point with density of states (28 atoms, 100 k-points, 648-point k-mesh for the density of states): 56 s on 16 vCPUs (AMD EPYC)."]}}